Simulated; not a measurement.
{"formula": "RaGa(BO3)F2", "space_group": "P6_3/m", "property": "orbital make-up of the electronic states", "method": {"name": "r²SCAN, with Löwdin's projections of the states", "program": "our DFT code", "known_error": "In our tests on 61 crystals, our DFT code and VASP agreed within 0.05 eV on a centre and 1 point on a share nine times in ten, but another choice of orbitals often changes a share by 10 to 60% of itself, and typically moves a centre by 0.1 eV, or by 0.3 for an early metal's d and 0.7 for a metal's p."}, "notes": ["Our DFT code projects the states on free atoms' orbitals, made orthogonal by Löwdin's method, and our own script averages over energy, so counts and shares are approximate.", "A shell's centre is the mean energy of the middle 80% of its filled states, over all its element's atoms, and its marks are the means around their 10% and 90% points. Its count includes its share of the bonds, so a formally empty shell has one too.", "What a shell has below the lowest energy that is counted, as in the 2s bands of N, O and F, is left out, so its count can be short.", "Energies are from the valence-band top, and states are counted down to −12 eV, or −17 for Ga 4s. A shell may have gaps between its marks, so its centre is a mean and needn't be a level. Weight in a distant band can pull a mark far out, and the centre too.", "The shares of the highest filled and the lowest empty state are means over any states that are degenerate with them. Those within 0.3 eV can differ, since a flatter band nearby can outweigh that state.", "The empty d shell of Ra is projected on for the shares, and not for the counts.", "The d shell of Ra is wide enough to take in part of the neighbours' states, so its weight in the filled states can be too high.", "The values leave out spin–orbit coupling.", "The remaining notes are on the crystal's structure and ground state.", "Nearly all the compounds of Ra from which the hull is built are copies of like elements' compounds, so a missing competing phase is likelier than usual.", "The gap in r²SCAN is typically 20 to 30% too narrow, by our tests."], "caution": "Some of these results are doubtful; see the notes after them.", "structure": {"cell": {"a": 4.947, "c": 9.881}, "sites": [["Ra", "2b", 0, 0, 0], ["Ga", "2c", "1/3", "2/3", 0.25], ["B", "2d", "2/3", "1/3", 0.25], ["O", "6h", 0.3815, 0.0637, 0.25], ["F", "4f", "1/3", "2/3", 0.0513]], "relaxed_in": "r²SCAN", "starting_structure": "a guess, made by putting other elements into another crystal's structure, with its cell estimated from like compounds, by learned potentials and a fit to DFT's volumes"}, "values": {"filled_shells": {"Ga 4s": {"electrons_per_atom": 0.5, "centre_eV": -5.93, "lower_mark_eV": -6.5, "upper_mark_eV": -2.4}, "Ga 4p": {"electrons_per_atom": 0.7, "centre_eV": -3.9, "lower_mark_eV": -6.6, "upper_mark_eV": -1.3}, "B 2p": {"electrons_per_atom": 1.0, "centre_eV": -3.63, "lower_mark_eV": -5.7, "upper_mark_eV": -2.1}, "O 2p": {"electrons_per_atom": 5.0, "centre_eV": -2.09, "lower_mark_eV": -5.6, "upper_mark_eV": -0.3}, "F 2p": {"electrons_per_atom": 5.7, "centre_eV": -2.38, "lower_mark_eV": -4.0, "upper_mark_eV": -1.2}}, "shares_within_0.3_eV_of_the_valence_band_top_percent": {"O 2p": 87, "F 2p": 7, "Ga 4p": 1, "Ra 6d": 1, "Ga 4s": 1, "the rest": 4}, "shares_within_0.3_eV_of_the_conduction_band_bottom_percent": {"Ga 4s": 20, "O 2p": 7, "F 2p": 2, "Ga 4p": 1, "the rest": 70}, "shares_of_the_highest_filled_state_percent": {"O 2p": 90, "F 2p": 4, "Ga 4p": 2, "Ra 6d": 1, "the rest": 3}, "shares_of_the_lowest_empty_state_percent": {"Ga 4s": 19, "O 2p": 5, "F 2p": 1, "the rest": 74}}, "ground_state": {"method": "r²SCAN", "program": "our DFT code", "energy_above_hull_meV_per_atom": 0, "magnetic_order": "none"}, "notes_on_the_results": {"notes": ["The rest of the states lies in shells that aren't named, such as most elements' outer s, or in no orbital, as between the atoms. At the conduction-band bottom it is so large that the named shells are a poor description. Most metals' empty p shells aren't projected on, so their neighbours' counts and shares take in part of that weight."]}, "run_times": {"this_property": ["Our DFT code, r²SCAN single point with density of states, 2 runs (16 atoms, 108 k-points, 1,014-point k-mesh for the density of states): 16 to 19 s each on 16 vCPUs (Intel Xeon).", "Of these, the runs added for the analysis of the shells (methods run: r²SCAN) used 5.1 vCPU-minutes.", "Of these, the runs added for the analysis of the band edges (methods run: r²SCAN) used 4.3 vCPU-minutes.", "A calculation may also rest on runs that weren't added for it."]}}